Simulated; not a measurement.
{"material": "Re3N", "structure_type": "space group P-6m2", "space_group": "P-6m2 (187)", "method": "Plane-wave PAW DFT, on a perfect, fully ordered crystal. r²SCAN, PBEsol and RPBE each relaxed it at 0 K within its space group, and searched its primitive cell for a lower electronic or magnetic state. Each keeps its own lattice. The main method is r²SCAN, whose lattice and moments any further method takes, with no such search. Spin–orbit coupling is left out unless it's named. The values are thermal means at 295 K over the interpolated bands' Fermi surface, of both spins. ρλ is the resistivity times the mean free path if every state has the same path, and at equal specularity and reflection a lower one usually means that walls and grain boundaries cost less. Its mean is that of the mean conductivity. The ballistic conductance is per area of the named plane. Sheets are counted in the double-zone scheme where the space group sticks bands together. A separate HSE06 run did search for a lower state, and the doubts give its result. These values have no lab check of their own.", "conventional_cell_by_method": {"r²SCAN": {"a_A": 2.8126, "c_A": 7.1315}, "PBEsol": {"a_A": 2.8029, "c_A": 7.1084}, "RPBE": {"a_A": 2.8394, "c_A": 7.1925}}, "primitive_cell_in_r²SCAN": {"vectors_A": [[2.8126, 0.0, 0.0], [-1.4063, 2.4358, 0.0], [0.0, 0.0, 7.1315]], "fractional_sites": [["Re", 0.0, 0.0, 0.0], ["Re", 0.3333, 0.6667, 0.3015], ["Re", 0.3333, 0.6667, 0.6985], ["N", 0.0, 0.0, 0.5]]}, "by_method": {"r²SCAN": {"rho_lambda_1e-16_ohm_m2": {"along a": 10.4, "along c": 6.23, "mean": 8.5}, "ballistic_conductance_1e15_S_m2": {"(0001)": 0.985, "(10-10)": 0.729, "(11-20)": 0.74, "(10-11)": 0.818, "mean over all planes": 0.883}, "area_of_both_spins_per_A2": 36.0, "mean_speed_1e5_m_s": 6.78, "states_per_eV_and_atom": 0.415}, "PBEsol": {"rho_lambda_1e-16_ohm_m2": {"along a": 10.3, "along c": 6.1, "mean": 8.36}, "ballistic_conductance_1e15_S_m2": {"(0001)": 1.0, "(10-10)": 0.741, "(11-20)": 0.751, "(10-11)": 0.831, "mean over all planes": 0.898}, "area_of_both_spins_per_A2": 36.6, "mean_speed_1e5_m_s": 6.61, "states_per_eV_and_atom": 0.426}, "RPBE": {"rho_lambda_1e-16_ohm_m2": {"along a": 10.6, "along c": 6.27, "mean": 8.62}, "ballistic_conductance_1e15_S_m2": {"(0001)": 0.976, "(10-10)": 0.716, "(11-20)": 0.725, "(10-11)": 0.805, "mean over all planes": 0.87}, "area_of_both_spins_per_A2": 35.5, "mean_speed_1e5_m_s": 6.34, "states_per_eV_and_atom": 0.446}, "r²SCAN with spin–orbit coupling": {"rho_lambda_1e-16_ohm_m2": {"along a": 10.5, "along c": 6.39, "mean": 8.63}, "ballistic_conductance_1e15_S_m2": {"(0001)": 0.967, "(10-10)": 0.727, "(11-20)": 0.737, "(10-11)": 0.806, "mean over all planes": 0.869}, "area_of_both_spins_per_A2": 35.4, "mean_speed_1e5_m_s": 6.49, "states_per_eV_and_atom": 0.434}, "LAK": {"rho_lambda_1e-16_ohm_m2": {"along a": 10.5, "along c": 6.32, "mean": 8.59}, "ballistic_conductance_1e15_S_m2": {"(0001)": 0.977, "(10-10)": 0.724, "(11-20)": 0.736, "(10-11)": 0.81, "mean over all planes": 0.873}, "area_of_both_spins_per_A2": 35.6, "mean_speed_1e5_m_s": 6.86, "states_per_eV_and_atom": 0.407}, "TASK": {"rho_lambda_1e-16_ohm_m2": {"along a": 10.4, "along c": 6.25, "mean": 8.53}, "ballistic_conductance_1e15_S_m2": {"(0001)": 0.983, "(10-10)": 0.725, "(11-20)": 0.737, "(10-11)": 0.814, "mean over all planes": 0.879}, "area_of_both_spins_per_A2": 35.8, "mean_speed_1e5_m_s": 7.09, "states_per_eV_and_atom": 0.396}, "HSE06": {"rho_lambda_1e-16_ohm_m2": {"along a": 10.8, "along c": 6.31, "mean": 8.72}, "ballistic_conductance_1e15_S_m2": {"(0001)": 0.977, "(10-10)": 0.707, "(11-20)": 0.717, "(10-11)": 0.794, "mean over all planes": 0.86}, "area_of_both_spins_per_A2": 35.1, "mean_speed_1e5_m_s": 7.86, "states_per_eV_and_atom": 0.349}}, "mean_rho_lambda": {"range_across_methods_as_percent_of_their_mean": 4.3, "over_copper's_in_the_same_functional": {"r²SCAN": 1.29, "PBEsol": 1.28, "RPBE": 1.25, "r²SCAN with spin–orbit coupling": 1.31, "LAK": 1.3, "TASK": 1.3, "HSE06": 1.32}}, "sheets_in_r²SCAN_at_0_K_with_at_least_1_percent_of_the_area": [{"copies": 1, "form": "open", "percent_of_the_area": 52.0, "mean_speed_1e5_m_s": 6.68}, {"copies": 1, "form": "open", "percent_of_the_area": 21.0, "mean_speed_1e5_m_s": 8.28}, {"copies": 1, "form": "open", "percent_of_the_area": 16.0, "mean_speed_1e5_m_s": 5.32}, {"copies": 1, "form": "closed, around electrons", "percent_of_the_area": 11.0, "mean_speed_1e5_m_s": 6.39}], "percent_of_the_projected_states_within_0.1_eV_of_the_Fermi_level_in_r²SCAN": {"Re s": 1, "Re p": 1, "Re d": 92, "N p": 6}, "notes_on_the_results": {"doubts": ["In HSE06 the program warned of a possible lower state, with a gap or unpaired spins, though true metals can get that warning too. A search of the primitive cell found none."]}, "run_times": ["r²SCAN relaxation of the crystal, with a search for lower electronic states, in the DFT code (4 atoms): 92 s on 32 vCPUs (AMD EPYC 9755).", "PBEsol relaxation of the crystal, with a search for lower electronic states, in the DFT code (4 atoms): 55 s on 32 vCPUs (AMD EPYC 9755).", "RPBE relaxation of the crystal, with a search for lower electronic states, in the DFT code (4 atoms): 94 s on 32 vCPUs (Intel Xeon).", "r²SCAN Fermi surface, in the DFT code (4 atoms): 19 s on 16 vCPUs (Intel Xeon).", "PBEsol Fermi surface, in the DFT code (4 atoms): 30 s on 16 vCPUs (Intel Xeon).", "RPBE Fermi surface, in the DFT code (4 atoms): 13 s on 16 vCPUs (Intel Xeon).", "r²SCAN with spin–orbit coupling Fermi surface, in the DFT code (4 atoms): 34 s on 16 vCPUs (Intel Xeon 6975P-C).", "LAK Fermi surface, in the DFT code (4 atoms): 14 s on 16 vCPUs (Intel Xeon).", "TASK Fermi surface, in the DFT code (4 atoms): 17 s on 16 vCPUs (Intel Xeon).", "HSE06 Fermi surface, in the DFT code (4 atoms): 86 s on 16 vCPUs (Intel Xeon).", "HSE06 Fermi surface after a search for lower electronic states, in the DFT code (4 atoms): 244 s on 16 vCPUs (Intel Xeon 6975P-C)."]}